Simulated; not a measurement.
{"material": "amorphous Ta₄₄Al₂₆Si₂₀Ti₁₀ oxide", "family": "silicate, aluminate and oxynitride glasses", "design": {"Al": 26, "Mg": 0, "Sr": 0, "La": 0, "Y": 0, "Sc": 0, "Ta": 44, "Ti": 10, "nitrogen": 0}, "nominal_atomic_percent": {"Ta": 14.24, "Al": 8.41, "Si": 6.47, "Ti": 3.24, "O": 67.64}, "method": "One small cell of this glass, which a learned potential quenched from the melt. r²SCAN in the DFT code relaxed the atoms without spin, in a cell whose volume the potential had set, and HSE06 was run on the result. A gap lies between a cell's highest filled and lowest empty levels at Γ, so tail and defect states count. The formation energy is from the elements' crystals and O₂ and N₂ molecules, with no correction. The quench is many orders of magnitude faster than any real melt's, and the glass has no hydrogen or pores, so a deposited film may be denser or lighter. This composition may crystallise or unmix when it is really melted.", "check_against_measurements": "None of these values has been checked against measurements.", "atoms_in_the_cell": {"Al": 6, "O": 53, "Si": 5, "Ta": 12, "Ti": 2}, "shows_crystalline_order": false, "formation_energy_ev_per_atom": -2.976, "r2scan_gap_ev": 3.757, "hse06_gap_ev": 4.868, "relaxation": {"converged": true, "steps": 9, "energy_change_ev": -0.33, "largest_force_left_ev_per_angstrom": 0.049}, "structure_from_the_learned_potential": {"cubic_cell_side_angstrom": 10.54, "positions_angstrom": {"Al": [[6.43, 6.887, 5.627], [9.456, 3.161, 7.747], [7.676, 8.802, 10.063], [0.261, 10.253, 2.299], [1.921, 8.959, 10.4], [6.122, 0.223, 3.405]], "O": [[0.312, 7.343, 6.824], [0.076, 0.16, 8.225], [0.772, 8.397, 9.234], [9.155, 2.151, 9.397], [0.671, 2.806, 8.281], [5.871, 1.945, 3.24], [8.274, 7.693, 0.726], [7.44, 9.814, 2.71], [9.93, 4.644, 6.82], [4.97, 6.237, 4.913], [7.712, 7.617, 4.596], [0.574, 6.33, 4.366], [7.618, 3.524, 8.08], [5.87, 8.297, 6.525], [6.753, 0.837, 7.6], [4.6, 9.904, 8.281], [2.217, 0.149, 9.937], [8.026, 5.712, 9.346], [0.732, 6.423, 1.643], [1.614, 0.583, 3.033], [4.598, 10.438, 0.269], [10.332, 0.422, 0.731], [4.474, 10.172, 3.243], [0.755, 2.824, 4.884], [9.295, 1.931, 6.494], [2.615, 4.706, 4.751], [1.39, 3.795, 2.517], [9.567, 9.7, 5.887], [4.613, 4.361, 3.122], [2.101, 5.155, 7.456], [1.587, 0.419, 5.763], [10.138, 8.727, 3.179], [3.258, 2.331, 3.938], [7.234, 5.786, 6.686], [2.261, 8.75, 4.306], [3.969, 2.449, 1.449], [6.873, 10.411, 5.037], [1.785, 2.489, 0.006], [3.089, 6.584, 3.004], [7.53, 0.0, 10.107], [8.543, 8.566, 8.553], [5.99, 5.832, 0.845], [3.535, 8.088, 10.066], [5.581, 5.42, 8.642], [0.627, 4.768, 10.058], [5.957, 8.211, 9.862], [3.283, 5.221, 10.121], [3.493, 2.722, 8.787], [4.209, 0.31, 5.756], [9.025, 4.812, 1.474], [9.657, 0.573, 3.662], [1.482, 8.923, 1.56], [5.678, 2.175, 9.994]], "Si": [[3.891, 5.55, 3.973], [4.699, 9.265, 9.733], [7.134, 5.106, 8.111], [1.945, 3.374, 3.971], [4.544, 2.761, 2.928]], "Ta": [[2.916, 10.523, 4.257], [8.495, 9.243, 4.168], [4.776, 6.299, 10.074], [10.437, 1.082, 5.331], [1.379, 7.53, 3.062], [10.177, 8.877, 7.807], [0.451, 1.27, 9.742], [0.753, 5.661, 6.162], [3.71, 1.61, 10.356], [5.667, 10.124, 6.62], [7.255, 1.611, 9.226], [2.068, 4.027, 9.005]], "Ti": [[7.901, 5.971, 0.603], [0.317, 4.745, 1.296]]}}, "structure_relaxed_by_dft": {"cubic_cell_side_angstrom": 10.54, "positions_angstrom": {"Al": [[6.402, 6.923, 5.636], [9.462, 3.136, 7.724], [7.698, 8.767, 9.994], [0.224, 10.271, 2.342], [1.909, 8.941, 10.401], [6.083, 0.239, 3.429]], "O": [[0.36, 7.284, 6.819], [0.062, 0.126, 8.302], [0.781, 8.376, 9.205], [9.157, 2.159, 9.404], [0.68, 2.814, 8.281], [5.874, 1.967, 3.229], [8.308, 7.691, 0.685], [7.384, 9.806, 2.726], [9.916, 4.641, 6.788], [4.996, 6.239, 4.851], [7.693, 7.686, 4.661], [0.566, 6.318, 4.33], [7.619, 3.532, 8.059], [5.785, 8.307, 6.55], [6.876, 0.819, 7.55], [4.687, 10.022, 8.383], [2.222, 0.131, 9.935], [8.003, 5.716, 9.338], [0.751, 6.503, 1.544], [1.488, 0.606, 3.224], [4.599, 10.402, 0.364], [10.349, 0.477, 0.777], [4.415, 10.232, 3.318], [0.779, 2.892, 4.904], [9.358, 1.917, 6.464], [2.644, 4.736, 4.758], [1.389, 3.851, 2.529], [9.624, 9.704, 5.9], [4.59, 4.369, 3.046], [2.065, 5.086, 7.451], [1.582, 0.416, 5.857], [10.125, 8.72, 3.179], [3.254, 2.347, 3.91], [7.226, 5.814, 6.682], [2.239, 8.718, 4.343], [3.985, 2.395, 1.417], [6.836, 10.371, 5.053], [1.835, 2.445, 10.524], [3.063, 6.59, 2.998], [7.516, 10.502, 10.092], [8.567, 8.548, 8.469], [5.97, 5.835, 0.797], [3.549, 8.1, 10.047], [5.565, 5.433, 8.601], [0.659, 4.699, 10.112], [5.973, 8.187, 9.842], [3.314, 5.201, 10.13], [3.498, 2.702, 8.773], [4.18, 0.295, 5.825], [9.029, 4.868, 1.457], [9.558, 0.579, 3.677], [1.499, 8.983, 1.583], [5.682, 2.106, 9.937]], "Si": [[3.903, 5.554, 3.937], [4.734, 9.267, 9.783], [7.136, 5.102, 8.085], [1.969, 3.409, 3.966], [4.536, 2.754, 2.909]], "Ta": [[2.857, 10.472, 4.346], [8.479, 9.278, 4.165], [4.773, 6.298, 10.033], [10.487, 1.106, 5.272], [1.353, 7.514, 3.053], [10.209, 8.879, 7.754], [0.446, 1.273, 9.766], [0.752, 5.624, 6.148], [3.737, 1.552, 10.329], [5.654, 10.137, 6.63], [7.269, 1.558, 9.182], [2.074, 3.977, 9.011]], "Ti": [[7.896, 5.985, 0.584], [0.322, 4.806, 1.331]]}}, "run_times": ["a learned potential's quench at 7 K/ps in LAMMPS, 4 melts to a run, 4 runs (398 to 399 atoms): 3,572 to 4,182 s each on 4 vCPUs (AMD EPYC).", "a learned potential's quench of 6 small cells in LAMMPS (80 atoms): 170 s on 4 vCPUs (AMD EPYC).", "r²SCAN relaxation, 6 runs (78 to 81 atoms): 54 to 126 s each on 16 vCPUs (Intel Xeon).", "r²SCAN single point, 6 runs (78 to 81 atoms): 8 to 20 s each on 16 vCPUs (AMD EPYC, Intel Xeon).", "HSE06 single point, 6 runs (78 to 81 atoms): 25 to 41 s each on 16 vCPUs (Intel Xeon)."]}